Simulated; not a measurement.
{"material": "amorphous Sb₂₃As₁₇Se₆₀", "family": "chalcogenide glasses", "design": {"Ge": 0, "As": 17, "Sb": 23, "Si": 0, "Ga": 0, "chalcogens": {"Se": 100}}, "nominal_atomic_percent": {"Sb": 23, "As": 17, "Se": 60.0}, "method": "One small cell of this glass. Two learned potentials were used, both NEPs fitted to r²SCAN-D3. The second is the first, fitted further with 1,739 structures of Sb with S, Se or Te. The second quenched this cell from the melt, at the density of its own larger glasses. The first's quench, which is also among the runs, only gave the glass's own record its density. r²SCAN-D3 in the DFT code relaxed the atoms without spin, with the volume held, and HSE06 was run on the result. A gap lies between a cell's highest filled and lowest empty levels at Γ. The gap without tail states leaves about four orbitals per hundred atoms out of each band. The formation energy is from the elements' crystals, with no correction. The quench is many orders of magnitude faster than any real melt's, and the glass has no hydrogen or pores, so a deposited film may be denser or lighter. This composition may crystallise or unmix when it is really melted. The potentials' structures are approximate, which can leave the gaps a little too narrow, and the second's haven't been compared with measurements. No glass with Sb and without Ge was compared with measurements.", "check_against_measurements": "None of these values has been checked against measurements.", "atoms_in_the_cell": {"As": 14, "Sb": 18, "Se": 48}, "shows_crystalline_order": false, "formation_energy_ev_per_atom": -0.113, "r2scan_gap_ev": null, "r2scan_gap_without_tail_states_ev": 1.546, "hse06_gap_ev": null, "hse06_gap_without_tail_states_ev": 1.955, "relaxation": {"converged": true, "largest_force_left_ev_per_angstrom": 0.032}, "structure_from_the_learned_potential": {"cubic_cell_side_angstrom": 13.371, "positions_angstrom": {"As": [[10.748, 2.636, 3.951], [6.527, 9.837, 11.853], [2.311, 8.725, 6.586], [5.281, 4.946, 6.203], [11.305, 7.984, 0.567], [3.726, 2.76, 10.758], [2.268, 12.869, 2.315], [7.83, 5.35, 5.59], [2.908, 12.764, 12.309], [10.392, 10.438, 5.469], [5.897, 3.639, 9.682], [10.909, 6.575, 7.509], [4.678, 13.305, 4.916], [1.192, 5.68, 11.813]], "Sb": [[7.427, 7.527, 2.17], [12.483, 1.156, 13.202], [9.741, 10.925, 9.756], [0.418, 9.849, 3.601], [2.258, 1.105, 7.849], [4.73, 11.0, 8.534], [12.712, 5.699, 1.851], [2.936, 4.937, 2.729], [1.786, 8.234, 10.038], [13.317, 9.363, 12.949], [0.583, 4.661, 5.643], [10.083, 11.434, 1.13], [5.758, 9.536, 5.039], [6.184, 11.803, 0.875], [6.732, 6.311, 11.428], [8.541, 3.894, 0.56], [8.277, 0.002, 4.051], [8.326, 0.829, 8.576]], "Se": [[4.45, 0.182, 8.953], [9.215, 9.72, 7.48], [3.36, 4.682, 12.273], [13.365, 12.344, 2.932], [8.654, 5.546, 7.844], [12.663, 8.599, 10.581], [3.591, 11.124, 4.732], [8.06, 10.646, 2.893], [4.323, 3.56, 4.454], [12.13, 5.055, 8.996], [10.353, 12.824, 5.637], [0.864, 0.09, 9.846], [11.997, 12.111, 12.44], [10.657, 13.323, 9.335], [9.108, 5.905, 12.399], [2.451, 3.499, 8.871], [11.323, 2.942, 8.294], [9.496, 9.326, 13.031], [8.314, 13.004, 0.009], [1.391, 6.894, 7.869], [1.872, 6.703, 4.276], [8.252, 7.596, 4.856], [10.254, 4.718, 2.501], [7.386, 8.415, 10.052], [4.641, 8.152, 7.017], [6.646, 5.008, 1.901], [5.013, 7.991, 3.117], [12.717, 4.481, 12.929], [10.237, 1.09, 2.196], [6.652, 12.671, 6.086], [7.648, 2.326, 10.658], [1.992, 10.485, 8.358], [5.606, 0.45, 2.739], [7.368, 12.021, 9.75], [2.808, 11.075, 0.766], [11.445, 8.917, 2.752], [5.686, 7.959, 13.195], [4.315, 10.27, 11.009], [0.062, 2.018, 10.899], [11.592, 5.76, 5.363], [0.69, 3.505, 3.185], [5.792, 2.873, 7.41], [1.6, 7.323, 0.173], [12.712, 2.181, 6.6], [5.063, 0.299, 12.655], [8.671, 2.475, 5.096], [1.791, 1.107, 0.417], [12.735, 10.03, 5.971]]}}, "structure_relaxed_by_dft": {"cubic_cell_side_angstrom": 13.371, "positions_angstrom": {"As": [[10.791, 2.887, 3.905], [6.269, 9.361, 12.099], [2.443, 8.795, 6.468], [5.661, 5.043, 6.54], [11.736, 8.367, 0.232], [3.608, 2.603, 10.449], [2.146, 13.17, 2.651], [7.987, 5.307, 5.481], [2.936, 12.783, 12.579], [10.347, 10.286, 5.378], [5.782, 3.614, 9.504], [11.038, 6.49, 7.511], [4.881, 13.324, 5.191], [1.212, 5.642, 11.772]], "Sb": [[7.3, 7.405, 2.23], [12.668, 1.161, 13.107], [9.782, 10.962, 9.608], [0.337, 10.09, 3.586], [1.913, 0.855, 7.61], [4.792, 10.965, 8.94], [13.098, 5.723, 1.8], [3.549, 5.747, 2.844], [1.773, 8.265, 9.882], [0.179, 10.062, 12.542], [0.666, 4.794, 5.429], [9.841, 11.287, 1.339], [5.787, 9.725, 4.984], [6.074, 12.078, 1.12], [6.77, 5.895, 11.518], [8.457, 3.784, 0.844], [8.657, 0.024, 4.023], [7.672, 0.524, 8.838]], "Se": [[4.416, 0.087, 8.946], [9.084, 9.768, 7.361], [3.359, 4.539, 11.944], [13.23, 12.664, 3.193], [8.788, 5.591, 7.773], [12.673, 8.861, 10.378], [3.526, 11.314, 4.845], [7.82, 10.359, 2.763], [4.082, 4.221, 4.92], [12.241, 4.819, 8.827], [10.688, 12.607, 5.481], [0.451, 13.294, 9.564], [11.929, 12.1, 12.429], [10.261, 0.07, 9.156], [9.076, 5.839, 12.682], [2.391, 3.257, 8.468], [11.516, 2.817, 7.885], [9.667, 9.385, 12.931], [8.288, 12.998, 0.124], [1.516, 6.899, 7.695], [1.53, 7.035, 3.976], [7.988, 7.621, 4.811], [10.191, 4.849, 2.474], [7.07, 8.108, 10.153], [4.719, 8.187, 6.848], [6.574, 4.787, 2.355], [4.795, 8.144, 2.898], [12.752, 4.429, 12.838], [10.282, 1.311, 2.198], [6.795, 12.225, 6.134], [7.465, 2.373, 10.688], [2.079, 10.454, 8.375], [5.553, 0.61, 2.929], [7.344, 11.706, 10.311], [2.847, 11.338, 1.196], [11.601, 8.817, 2.615], [5.361, 7.377, 13.158], [4.062, 10.227, 11.421], [0.211, 1.932, 10.813], [11.548, 5.731, 5.284], [0.749, 3.62, 3.047], [6.071, 2.768, 7.253], [1.661, 7.038, 0.301], [13.078, 2.09, 6.287], [5.054, 0.439, 12.7], [8.871, 2.303, 5.288], [1.803, 1.245, 0.633], [12.699, 9.779, 5.948]]}}, "notes_on_the_results": {"why_null": "Values of r2scan_gap_ev and hse06_gap_ev that aren't known to be sound are left out."}, "run_times": ["the first learned potential's quench at 0.5 K/ps in LAMMPS, 4 melts to a run, 4 runs (400 atoms): 6,235 to 6,704 s each on 4 vCPUs (AMD EPYC).", "the second learned potential's quench at 0.5 K/ps in LAMMPS, 16 melts to a run: 4,517 s on 16 vCPUs (Intel Xeon).", "the second learned potential's quench of small cells in LAMMPS, 6 cells to a run: 166 s on 8 vCPUs (AMD EPYC).", "r²SCAN-D3 relaxation of the atoms in the DFT code, 6 cells to a run: 1,053 s on 16 vCPUs (Intel Xeon).", "HSE06 single point, 6 cells to a run: 517 s on 16 vCPUs (Intel Xeon).", "r²SCAN-D3 single point, 6 cells to a run: 95 s on 16 vCPUs (Intel Xeon)."]}